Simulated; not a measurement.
{"formula": "Cs2TlTa6Cl18", "space_group": "R-3", "property": "Bader charges", "method": {"name": "r²SCAN+rVV10, with Bader's analysis of the density", "program": "our DFT code", "known_error": "In our tests on over 100 crystals, our DFT code's and VASP's mean charges of an element differed by 0.01 e in the median, and by about 0.3 e at most, in perchlorates, where our DFT code's match a calculation with all the electrons."}, "notes": ["Sites are numbered by element in the order of the structure's list, and are given only where an element's atoms differ by 0.05 e or more.", "A Bader charge is not an oxidation state: in a salt it's usually smaller, and in an alloy it also counts how the atoms share the space.", "Our own script averages the atoms' charges, and gives any maximum of the density on a bond between two like atoms of a non-metal or metalloid to those atoms.", "The values leave out spin–orbit coupling.", "The remaining notes are on the crystal's structure and ground state.", "r²SCAN+rVV10 can choose the wrong magnetic order, or give one to a crystal that really has none."], "caution": "The crystal's structure or ground state is in some doubt; see the notes after the results.", "values": {"mean_charges_e": {"Cs": 0.88, "Tl": 0.77, "Ta": 1.5, "Cl": -0.64}, "charges_of_unlike_sites_e": {"Cl1": -0.63, "Cl2": -0.7, "Cl3": -0.6}, "mean_basin_volumes_Å3": {"Cs": 36.2, "Tl": 31.2, "Ta": 13.7, "Cl": 28.4}}, "structure": {"cell": {"a": 9.517, "c": 26.718}, "sites": [["Cs", "6c", 0, 0, 0.2803], ["Tl", "3a", 0, 0, 0], ["Ta", "18f", 0.0245, 0.189, 0.5446], ["Cl", "18f", 0.0287, 0.2219, 0.395], ["Cl", "18f", 0.0337, 0.2815, 0.9324], ["Cl", "18f", 0.0794, 0.4942, 0.8327]], "relaxed_in": "r²SCAN+rVV10", "starting_structure": "a guess, made by putting other elements into another crystal's structure, and relaxing or resizing it with learned potentials"}, "ground_state": {"method": "r²SCAN+rVV10", "program": "our DFT code", "energy_above_hull_meV_per_atom": 0, "magnetic_order": "ferromagnetic", "kind_of_order_is_decided_in_this_method": false}, "notes_on_the_results": {"notes": ["The remaining notes are on the crystal's structure and ground state.", "In r²SCAN+rVV10, a gap as narrow as this crystal's is often half the real one, or less."]}, "run_times": {"this_property": ["Our DFT code, r²SCAN+rVV10 single point with Bader charges (27 atoms, 4×4×4 k-mesh, spin-polarised): 92 s on 16 vCPUs (Intel Xeon)."]}}